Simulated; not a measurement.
{"material": "LiRhAl2", "structure_type": "space group Fm-3m", "space_group": "Fm-3m (225)", "method": "Plane-wave PAW DFT, on a perfect, fully ordered crystal. r²SCAN, PBEsol and RPBE each relaxed it at 0 K within its space group, and searched its primitive cell for a lower electronic or magnetic state. Each keeps its own lattice. The main method is r²SCAN, whose lattice and moments any further method takes, with no such search. Spin–orbit coupling is left out unless it's named. The values are thermal means at 295 K over the interpolated bands' Fermi surface, of both spins. ρλ is the resistivity times the mean free path if every state has the same path, and at equal specularity and reflection a lower one usually means that walls and grain boundaries cost less. Its mean is that of the mean conductivity. The ballistic conductance is per area of the named plane. Sheets are counted in the double-zone scheme where the space group sticks bands together. A separate HSE06 run did search for a lower state, and the doubts give its result. These values have no lab check of their own.", "conventional_cell_by_method": {"r²SCAN": {"a_A": 5.9951}, "PBEsol": {"a_A": 5.9811}, "RPBE": {"a_A": 6.0778}}, "primitive_cell_in_r²SCAN": {"vectors_A": [[0.0, 2.9975, 2.9975], [2.9975, 0.0, 2.9975], [2.9975, 2.9975, 0.0]], "fractional_sites": [["Li", 0.0, 0.0, 0.0], ["Rh", 0.5, 0.5, 0.5], ["Al", 0.25, 0.25, 0.25], ["Al", 0.75, 0.75, 0.75]]}, "by_method": {"r²SCAN": {"rho_lambda_1e-16_ohm_m2": 8.37, "ballistic_conductance_1e15_S_m2": {"(001)": 0.9, "(110)": 0.886, "(111)": 0.899, "mean over all planes": 0.896}, "area_of_both_spins_per_A2": 36.5, "mean_speed_1e5_m_s": 9.24, "states_per_eV_and_atom": 0.348}, "PBEsol": {"rho_lambda_1e-16_ohm_m2": 8.32, "ballistic_conductance_1e15_S_m2": {"(001)": 0.907, "(110)": 0.89, "(111)": 0.902, "mean over all planes": 0.901}, "area_of_both_spins_per_A2": 36.7, "mean_speed_1e5_m_s": 8.79, "states_per_eV_and_atom": 0.366}, "RPBE": {"rho_lambda_1e-16_ohm_m2": 8.57, "ballistic_conductance_1e15_S_m2": {"(001)": 0.882, "(110)": 0.863, "(111)": 0.877, "mean over all planes": 0.875}, "area_of_both_spins_per_A2": 35.7, "mean_speed_1e5_m_s": 8.65, "states_per_eV_and_atom": 0.378}, "r²SCAN with spin–orbit coupling": {"rho_lambda_1e-16_ohm_m2": 8.43, "ballistic_conductance_1e15_S_m2": {"(001)": 0.891, "(110)": 0.88, "(111)": 0.894, "mean over all planes": 0.89}, "area_of_both_spins_per_A2": 36.3, "mean_speed_1e5_m_s": 9.15, "states_per_eV_and_atom": 0.349}, "LAK": {"rho_lambda_1e-16_ohm_m2": 8.37, "ballistic_conductance_1e15_S_m2": {"(001)": 0.898, "(110)": 0.885, "(111)": 0.899, "mean over all planes": 0.896}, "area_of_both_spins_per_A2": 36.5, "mean_speed_1e5_m_s": 9.27, "states_per_eV_and_atom": 0.347}, "TASK": {"rho_lambda_1e-16_ohm_m2": 8.38, "ballistic_conductance_1e15_S_m2": {"(001)": 0.896, "(110)": 0.886, "(111)": 0.9, "mean over all planes": 0.895}, "area_of_both_spins_per_A2": 36.5, "mean_speed_1e5_m_s": 9.91, "states_per_eV_and_atom": 0.324}, "HSE06": {"rho_lambda_1e-16_ohm_m2": 8.34, "ballistic_conductance_1e15_S_m2": {"(001)": 0.902, "(110)": 0.887, "(111)": 0.906, "mean over all planes": 0.9}, "area_of_both_spins_per_A2": 36.7, "mean_speed_1e5_m_s": 10.6, "states_per_eV_and_atom": 0.302}}, "mean_rho_lambda": {"range_across_methods_as_percent_of_their_mean": 3.0, "over_copper's_in_the_same_functional": {"r²SCAN": 1.27, "PBEsol": 1.28, "RPBE": 1.24, "r²SCAN with spin–orbit coupling": 1.28, "LAK": 1.27, "TASK": 1.27, "HSE06": 1.27}}, "sheets_in_r²SCAN_at_0_K_with_at_least_1_percent_of_the_area": [{"copies": 1, "form": "open", "percent_of_the_area": 45.0, "mean_speed_1e5_m_s": 7.94}, {"copies": 1, "form": "open", "percent_of_the_area": 41.0, "mean_speed_1e5_m_s": 9.56}, {"copies": 1, "form": "closed, around holes", "percent_of_the_area": 14.0, "mean_speed_1e5_m_s": 12.2}], "percent_of_the_projected_states_within_0.1_eV_of_the_Fermi_level_in_r²SCAN": {"Li s": 1, "Li p": 2, "Rh s": 2, "Rh p": 3, "Rh d": 32, "Al s": 4, "Al p": 55, "Al d": 1}, "notes_on_the_results": {"doubts": ["In HSE06 the program warned of a possible lower state, with a gap or unpaired spins, though true metals can get that warning too. A search of the primitive cell found none."]}, "run_times": ["r²SCAN relaxation of the crystal, with a search for lower electronic states, in the DFT code (4 atoms): 16 s on 32 vCPUs (AMD EPYC).", "PBEsol relaxation of the crystal, with a search for lower electronic states, in the DFT code (4 atoms): 11 s on 32 vCPUs (AMD EPYC).", "RPBE relaxation of the crystal, with a search for lower electronic states, in the DFT code (4 atoms): 14 s on 32 vCPUs (AMD EPYC).", "r²SCAN Fermi surface, in the DFT code (4 atoms): 7 s on 16 vCPUs (AMD EPYC).", "PBEsol Fermi surface, in the DFT code (4 atoms): 8 s on 16 vCPUs (Intel Xeon).", "RPBE Fermi surface, in the DFT code (4 atoms): 6 s on 16 vCPUs (Intel Xeon).", "r²SCAN with spin–orbit coupling Fermi surface, in the DFT code (4 atoms): 16 s on 16 vCPUs (Intel Xeon).", "LAK Fermi surface, in the DFT code (4 atoms): 7 s on 16 vCPUs (Intel Xeon).", "TASK Fermi surface, in the DFT code (4 atoms): 10 s on 16 vCPUs (Intel Xeon Platinum 8259CL).", "HSE06 Fermi surface, in the DFT code (4 atoms): 12 s on 16 vCPUs (Intel Xeon).", "HSE06 Fermi surface after a search for lower electronic states, in the DFT code (4 atoms): 50 s on 16 vCPUs (Intel Xeon 6975P-C)."]}